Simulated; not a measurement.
{"material": "Cm B₄C(010) on Pnnm CaBr₂(010)", "family": "junctions of semiconductors and insulators", "design": {"substrate": "CaBr2", "film": "B4C", "fit": 1}, "method": "One abrupt interface between two stoichiometric slabs in vacuum, at 0 K, with the film strained to the substrate. Indices are on the axes of each space group's standard setting. Each crystal was relaxed beforehand in r²SCAN+rVV10 in VASP. The learned potential PET-MAD ranked its faces and endings, and with D3 chose the arrangement, and but for magnetic metals and some other magnets set the film's thinning and inner displacements and each slab's far face, which DFT holds as they are. r²SCAN+rVV10 in our DFT code (PAW, 480 eV, dipole correction) relaxed up to 6 Å on each side of the interface, and the same atoms of each slab alone, for up to three pairs of endings. The values are those of the pair whose joined cell has the lowest energy in that DFT, once their unlike far faces are allowed for. The joined cells have the same atoms, and what one far face costs more than another is taken from single points of the same method, on slabs as wide as one repeat of the ending, which have those far faces, as the potential relaxed them, under the same top. Band edges are those of the unstrained bulk crystals in HSE06, plus any spin–orbit shift, lined up by the atoms' potentials in each slab's middle, and followed to the interface along any field there. The spin–orbit shifts of CaBr₂ are from r²SCAN in VASP.", "check_against_measurements": {"summary": "The valence offsets were compared with published measurements on 103 pairs, whatever face was measured, and the conduction offsets on 40, many of them derived from measured gaps. They were 0.91 and 0.93 eV off (root mean square). Half of the valence offsets were within 0.38 eV, but 19 missed by over 1 eV, and the worst by 3.9 eV. Sorted afterwards, those with a face that is said to be made neutral by a partly filled plane, or with a warning of a field, did no better than predicting no change, and those with a gap of over 6 eV were about 1.2 eV off. The work and the dipole are unchecked. About a fifth of the library was added after this comparison: most of its magnets, ordered alloys and semimetals, every crystal of over 24 atoms, and those with Pr, Nd or a noble gas.", "properties": {"valence offset": {"bar": "missed, with a mean error in a change of 0.92 eV, against a bar of 0.35 and 1.76 for predicting no change", "least_change_taken_as_resolved": "0.95 eV"}, "conduction offset": {"bar": "missed, with a mean error in a change of 0.70 eV, against a bar of 0.35 and 1.42 for predicting no change", "least_change_taken_as_resolved": "0.95 eV"}}}, "warnings": ["B₄C is a small ordered cell, which stands for a crystal whose mixed atoms are usually disordered. Its gap and band edges may differ from a random one's by a few tenths of an eV.", "Real boron carbide's gap is much narrower than any ordered cell's.", "Nothing tests how far the two crystals would react in time, or whether this interface could be grown. Other faces, endings or oxygen contents can give very different values."], "caution": "Some of these results are doubtful; see the notes after them.", "substrate": {"formula": "CaBr2", "space_group": "Pnnm", "lattice_lengths_A": [6.596, 6.896, 4.333], "face": "(010)", "cells_in_the_ending": 1, "outer_planes_before_relaxing": "Br, Ca at 1.2 Å, Br at 2.4 Å", "on_the_relaxed_bare_face": "each element's outermost atom lies at a depth of 0.0 Å for Br and 1.3 Å for Ca", "hse06_gap_eV": 5.89, "r2scan_rvv10_gap_without_spin_orbit_coupling_eV": 5.06, "spin_orbit_coupling_included": true, "bare_ionisation_energy_eV": 8.03, "bare_electron_affinity_eV": 2.14}, "film": {"formula": "B4C", "space_group": "Cm", "lattice_lengths_A": [8.747, 5.592, 5.041], "face": "(010)", "cells_in_the_ending": 1, "outer_planes_before_relaxing": "B, B₂ at 0.5 Å, B at 1.0 Å, B₄C₃ at 1.9 Å (the cut goes through a plane of B₂, and leaves it partly filled, with B)", "on_the_relaxed_bare_face": "each element's outermost atom lies at a depth of 0.0 Å for B and 1.4 Å for C", "note": "The lattice lengths are the unstrained crystal's, and the bare levels the strained film's.", "hse06_gap_eV": 3.78, "r2scan_rvv10_gap_without_spin_orbit_coupling_eV": 3.19, "spin_orbit_coupling_included": false, "bare_ionisation_energy_eV": 6.0, "bare_electron_affinity_eV": 2.21}, "fit": "3 cells of B₄C(010) on 4 of CaBr₂(010), with [101] along [101], in 114.3 Å² and 342 atoms; the film is strained by +2.3% and −3.7% in the plane and −0.1% along its normal", "values": {"valence_offset_eV": 1.72, "conduction_offset_eV": -0.38, "work_of_separation_J_per_m2": 0.21, "shortest_distance_across_A": 2.25, "interface_dipole_eV": -0.32, "alignment": "straddling (type I), with the lower conduction edge in B₄C and the higher valence edge in B₄C"}, "standard_errors": {}, "definitions": {"valence_offset_eV": "The film's valence edge less the substrate's.", "conduction_offset_eV": "The film's conduction edge less the substrate's.", "work_of_separation_J_per_m2": "The energy to part the interface into two relaxed slabs, with the film still strained.", "shortest_distance_across_A": "The shortest distance between an atom of the substrate and one of the film.", "interface_dipole_eV": "How far joining raises the film's levels against the substrate's, from where a common vacuum level puts them."}, "search": ["the learned potential PET-MAD, with D3's dispersion, relaxed 32 placings of 2 pairs of endings, and has a work of separation of 0.34 J/m² for this one", "CaBr₂ ends, before relaxing and in one cell of its face, in Br, Ca at 1.2 Å, Br at 2.4 Å", "B₄C ends, before relaxing and in one cell of its face, in B, B₂ at 0.5 Å, B at 1.0 Å, B₄C₃ at 1.9 Å (the cut goes through a plane of B₂, and leaves it partly filled, with B)"], "other_endings": null, "bonding": "shortest distance across 2.25 Å (B–Br, the film's atom first); contacts within 1.17 times their covalent radii and 0.7 Å of both atoms' shortest: B–Br 0.9 per nm² at 2.25 Å, B–Ca 1.7 per nm² at 2.80–2.93 Å", "structure": {"cell_A": [[4.333, 6.596, 0.0], [-12.999, 6.596, 0.0], [0.0, 0.0, 51.2]], "symbols": "Br Ca Br Br Ca Br Br Ca Br Br Ca Br Br Ca Br Br Ca Br Br Ca Br Br Ca Br Br Ca Br Br Ca Br Br Ca Br Br Ca Br Br Ca Br Br Ca Br Br Ca Br Br Ca Br Br Ca Br Br Ca Br Br Ca Br Br Ca Br Br Ca Br Br Ca Br Br Ca Br Br Ca Br B B B B B B B B C C C B B B B B B B B B B B B C C C B B B B B B B B B B B B C C C B B B B B B B B B B B B C C C B B B B B B B B B B B B C C C B B B B B B B B B B B B C C C B B B B B B B B B B B B C C C B B B B B B B B B B B B C C C B B B B B B B B B B B B C C C B B B B B B B B B B B B C C C B B B B B B B B B B B B C C C B B B B B B B B B B B B C C C B B B B B B B B B B B B C C C B B B B B B B B B B B B C C C B B B B B B B B B B B B C C C B B B B B B B B B B B B C C C B B B B B B B B B B B B C C C B B B B B B B B B B B B C C C B B B B", "substrate_atoms": 72, "positions_from_the_learned_potential_A": [[-8.66, 11.15, 6.71], [-6.49, 9.94, 8.03], [-8.66, 8.19, 8.99], [-6.5, 11.57, 10.35], [-8.66, 6.59, 11.38], [-6.5, 8.08, 12.57], [-8.67, 11.38, 13.62], [-6.5, 9.89, 14.82], [-8.67, 8.41, 16.02], [-6.5, 11.71, 17.07], [-8.67, 6.6, 18.27], [-6.5, 8.08, 19.47], [-8.67, 11.38, 20.52], [-6.51, 9.9, 21.71], [-8.55, 8.27, 22.85], [-6.42, 11.64, 24.08], [-8.72, 6.65, 25.49], [-6.06, 8.47, 25.95], [-8.66, 4.56, 6.71], [-6.49, 3.35, 8.03], [-4.33, 8.19, 8.99], [-6.5, 4.98, 10.35], [-4.33, 6.59, 11.38], [-2.17, 8.08, 12.57], [-8.67, 4.78, 13.62], [-6.5, 3.3, 14.82], [-4.33, 8.41, 16.02], [-6.5, 5.11, 17.07], [-4.33, 6.6, 18.27], [-2.17, 8.08, 19.47], [-8.67, 4.78, 20.52], [-2.18, 9.89, 21.72], [-4.35, 8.16, 22.5], [-6.62, 5.05, 24.11], [-4.31, 6.53, 24.78], [-2.36, 8.3, 25.64], [0.01, 4.56, 6.71], [2.17, 3.35, 8.03], [0.0, 1.6, 8.99], [2.17, 4.98, 10.35], [-8.66, 13.19, 11.38], [-10.83, 8.08, 12.57], [-0.0, 4.78, 13.62], [-10.83, 9.89, 14.82], [0.0, 1.81, 16.02], [2.17, 5.11, 17.07], [0.0, 0.0, 18.27], [-10.83, 8.08, 19.47], [-0.0, 4.78, 20.52], [-10.77, 9.83, 21.8], [-0.06, 1.69, 22.63], [2.11, 5.16, 24.03], [-12.89, 6.7, 24.96], [-10.79, 8.48, 25.7], [-4.33, 4.56, 6.71], [-2.16, 3.35, 8.03], [0.0, 8.19, 8.99], [-2.16, 4.98, 10.35], [0.0, 6.59, 11.38], [-2.17, 1.49, 12.57], [-4.33, 4.78, 13.62], [-2.17, 3.3, 14.82], [0.0, 8.41, 16.02], [-2.17, 5.11, 17.07], [0.0, 6.6, 18.27], [-2.17, 1.49, 19.47], [-4.33, 4.78, 20.52], [-2.17, 3.31, 21.62], [0.01, 8.3, 22.71], [-2.09, 4.86, 24.12], [-0.09, 6.7, 25.12], [-2.29, 1.8, 25.95], [-0.2, 4.62, 44.49], [-0.61, 3.12, 44.26], [-3.41, 5.89, 43.83], [0.37, 6.03, 43.75], [-2.76, 1.66, 42.96], [-1.2, 8.16, 42.89], [-1.09, 6.44, 42.92], [-1.62, 4.14, 43.38], [1.66, 6.62, 43.01], [-2.33, 5.41, 42.95], [-1.52, 2.63, 43.12], [0.3, 5.89, 41.99], [-4.15, 2.21, 42.05], [-3.24, 5.21, 41.63], [-0.69, 2.85, 41.66], [-0.62, 7.28, 41.48], [1.1, 7.39, 41.5], [0.14, 4.42, 41.1], [-4.04, 3.66, 41.12], [-2.76, 6.09, 40.19], [-1.28, 3.75, 40.22], [-1.16, 1.98, 40.2], [2.41, 6.21, 40.2], [-2.72, 4.4, 40.21], [1.96, 7.57, 40.17], [-1.51, 7.04, 40.17], [-4.05, 3.67, 39.3], [0.15, 4.43, 39.29], [1.08, 7.41, 38.85], [-0.66, 7.27, 38.84], [-0.66, 2.87, 38.77], [-3.26, 5.21, 38.76], [-4.18, 2.23, 38.32], [0.28, 5.87, 38.31], [-2.77, 1.71, 37.41], [-1.26, 8.15, 37.41], [-1.16, 6.38, 37.41], [-1.89, 4.02, 37.41], [1.61, 6.59, 37.41], [-2.39, 5.36, 37.41], [-1.5, 2.65, 37.41], [0.28, 5.87, 36.5], [-4.18, 2.23, 36.49], [-3.26, 5.21, 36.06], [-0.66, 2.87, 36.04], [-0.66, 7.27, 35.98], [1.08, 7.41, 35.97], [0.15, 4.43, 35.53], [-4.05, 3.67, 35.52], [-2.77, 6.11, 34.62], [-1.26, 3.76, 34.62], [-1.16, 1.98, 34.62], [2.44, 6.21, 34.61], [-2.72, 4.39, 34.62], [1.95, 7.56, 34.62], [-1.5, 7.05, 34.62], [-4.05, 3.67, 33.71], [0.15, 4.43, 33.7], [1.08, 7.41, 33.26], [-0.66, 7.27, 33.25], [-0.66, 2.87, 33.19], [-3.26, 5.21, 33.18], [-4.18, 2.23, 32.74], [0.28, 5.87, 32.73], [-2.76, 1.69, 31.82], [-1.27, 8.16, 31.8], [-1.15, 6.38, 31.82], [-1.87, 4.01, 31.84], [1.61, 6.59, 31.8], [-2.36, 5.35, 31.87], [-1.51, 2.63, 31.86], [0.29, 5.86, 30.89], [-4.17, 2.21, 30.89], [-3.24, 5.2, 30.55], [-0.63, 2.88, 30.55], [-0.69, 7.26, 30.35], [1.1, 7.4, 30.37], [0.17, 4.4, 29.97], [-4.02, 3.67, 29.98], [-2.79, 6.06, 29.09], [-1.22, 3.75, 29.14], [-1.1, 2.03, 29.09], [2.73, 6.31, 28.64], [-2.69, 4.46, 29.06], [2.01, 7.57, 29.05], [-1.58, 7.05, 28.91], [-4.01, 4.07, 28.25], [1.14, 7.91, 27.77], [-0.43, 7.43, 27.96], [-4.43, 2.51, 27.93], [-4.54, 6.82, 44.49], [-4.94, 5.32, 44.26], [-7.74, 8.09, 43.83], [-3.97, 8.22, 43.75], [-7.09, 3.86, 42.96], [-5.53, 10.36, 42.89], [-5.42, 8.64, 42.92], [-5.95, 6.34, 43.38], [-2.68, 8.82, 43.01], [-6.67, 7.6, 42.95], [-5.85, 4.83, 43.12], [-4.03, 8.09, 41.99], [-8.48, 4.41, 42.05], [-7.58, 7.41, 41.63], [-5.03, 5.05, 41.66], [-4.96, 9.48, 41.48], [-3.23, 9.59, 41.5], [-4.19, 6.62, 41.1], [-8.38, 5.86, 41.12], [-7.09, 8.29, 40.19], [-5.61, 5.95, 40.22], [-5.49, 4.18, 40.2], [-1.92, 8.41, 40.2], [-7.05, 6.59, 40.21], [-2.37, 9.76, 40.17], [-5.84, 9.24, 40.17], [-8.39, 5.87, 39.3], [-4.18, 6.63, 39.29], [-3.26, 9.61, 38.85], [-5.0, 9.47, 38.84], [-5.0, 5.07, 38.77], [-7.59, 7.41, 38.76], [-8.52, 4.43, 38.32], [-4.05, 8.07, 38.31], [-7.1, 3.91, 37.41], [-5.6, 10.35, 37.41], [-5.49, 8.57, 37.41], [-6.23, 6.21, 37.41], [-2.72, 8.78, 37.41], [-6.72, 7.56, 37.41], [-5.83, 4.85, 37.41], [-4.05, 8.07, 36.5], [-8.52, 4.43, 36.49], [-7.59, 7.41, 36.06], [-5.0, 5.07, 36.04], [-5.0, 9.47, 35.98], [-3.26, 9.6, 35.97], [-4.18, 6.63, 35.53], [-8.38, 5.87, 35.52], [-7.1, 8.31, 34.62], [-5.6, 5.96, 34.62], [-5.49, 4.18, 34.62], [-1.89, 8.41, 34.61], [-7.05, 6.59, 34.62], [-2.39, 9.75, 34.62], [-5.83, 9.25, 34.62], [-8.39, 5.87, 33.71], [-4.18, 6.63, 33.7], [-3.26, 9.61, 33.26], [-5.0, 9.47, 33.25], [-5.0, 5.07, 33.19], [-7.59, 7.41, 33.18], [-8.52, 4.43, 32.74], [-4.05, 8.07, 32.73], [-7.09, 3.89, 31.84], [-5.61, 10.35, 31.81], [-5.49, 8.59, 31.82], [-6.2, 6.21, 31.82], [-2.72, 8.8, 31.81], [-6.69, 7.55, 31.86], [-5.84, 4.83, 31.86], [-4.05, 8.07, 30.91], [-8.51, 4.43, 30.93], [-7.56, 7.38, 30.53], [-4.96, 5.08, 30.56], [-5.03, 9.48, 30.35], [-3.26, 9.61, 30.39], [-4.16, 6.61, 30.01], [-8.36, 5.88, 30.05], [-7.08, 8.24, 29.07], [-5.5, 5.95, 29.11], [-5.48, 4.27, 29.12], [-1.62, 8.55, 28.6], [-7.0, 6.6, 28.99], [-2.38, 9.81, 29.06], [-5.86, 9.23, 28.91], [-8.3, 5.91, 28.3], [-3.44, 10.3, 28.14], [-5.1, 9.6, 27.59], [-8.9, 4.55, 27.48], [-8.87, 9.02, 44.49], [-9.27, 7.52, 44.26], [0.93, 3.69, 43.83], [-8.3, 10.42, 43.75], [-11.43, 6.06, 42.96], [3.14, 5.96, 42.89], [-9.76, 10.84, 42.92], [-10.29, 8.54, 43.38], [-7.01, 11.02, 43.01], [2.0, 3.21, 42.95], [-10.19, 7.03, 43.12], [-8.36, 10.29, 41.99], [-12.81, 6.61, 42.05], [1.09, 3.01, 41.63], [-9.36, 7.25, 41.66], [-9.29, 11.68, 41.48], [-7.57, 11.79, 41.5], [-8.52, 8.82, 41.1], [0.29, 1.47, 41.12], [1.57, 3.9, 40.19], [-9.95, 8.15, 40.22], [-9.82, 6.38, 40.2], [-6.25, 10.61, 40.2], [-11.39, 8.79, 40.21], [-6.7, 11.96, 40.17], [2.82, 4.84, 40.17], [0.28, 1.47, 39.3], [-8.52, 8.82, 39.29], [-7.59, 11.8, 38.85], [-9.33, 11.66, 38.84], [-9.33, 7.27, 38.77], [1.08, 3.01, 38.76], [-12.85, 6.63, 38.32], [-8.38, 10.26, 38.31], [-11.43, 6.11, 37.41], [3.07, 5.96, 37.41], [-9.82, 10.77, 37.41], [-10.56, 8.41, 37.41], [-7.05, 10.98, 37.41], [1.95, 3.16, 37.41], [-10.16, 7.05, 37.41], [-8.39, 10.26, 36.5], [-12.85, 6.63, 36.49], [1.08, 3.01, 36.06], [-9.33, 7.27, 36.04], [-9.33, 11.67, 35.98], [-7.59, 11.8, 35.97], [-8.52, 8.82, 35.53], [0.28, 1.47, 35.52], [1.57, 3.91, 34.62], [-9.93, 8.15, 34.62], [-9.82, 6.38, 34.62], [-6.23, 10.61, 34.61], [-11.39, 8.78, 34.62], [-6.72, 11.95, 34.62], [2.84, 4.85, 34.62], [0.28, 1.47, 33.71], [-8.52, 8.82, 33.7], [-7.59, 11.8, 33.26], [-9.33, 11.66, 33.25], [-9.33, 7.27, 33.19], [1.08, 3.01, 33.18], [-12.85, 6.63, 32.74], [-8.38, 10.26, 32.73], [-11.42, 6.09, 31.84], [3.05, 5.94, 31.8], [-9.82, 10.77, 31.82], [-10.57, 8.4, 31.84], [-7.05, 10.99, 31.82], [1.96, 3.16, 31.86], [-10.17, 7.04, 31.85], [-8.37, 10.25, 30.9], [-12.85, 6.61, 30.93], [1.09, 2.99, 30.54], [-9.27, 7.27, 30.55], [-9.36, 11.63, 30.36], [-7.57, 11.79, 30.41], [-8.47, 8.79, 29.97], [0.3, 1.5, 30.07], [1.56, 3.82, 29.06], [-9.87, 8.15, 29.17], [-9.75, 6.44, 29.11], [-5.94, 10.73, 28.6], [-11.35, 8.8, 29.06], [-6.63, 11.98, 29.11], [2.8, 4.79, 28.89], [0.39, 1.59, 28.31], [-7.72, 12.48, 28.25], [-9.26, 11.87, 27.79], [-0.19, 0.19, 27.6]], "relaxed_positions_A": [[-8.66, 11.15, 6.71], [-6.49, 9.94, 8.03], [-8.66, 8.19, 8.99], [-6.5, 11.57, 10.35], [-8.66, 6.59, 11.38], [-6.5, 8.08, 12.57], [-8.67, 11.38, 13.62], [-6.5, 9.89, 14.82], [-8.67, 8.41, 16.02], [-6.5, 11.71, 17.07], [-8.67, 6.6, 18.27], [-6.5, 8.08, 19.47], [-8.67, 11.38, 20.52], [-6.53, 9.88, 21.71], [-8.66, 8.22, 22.72], [-6.52, 11.39, 24.2], [-8.73, 6.56, 25.14], [-6.47, 7.93, 26.06], [-8.66, 4.56, 6.71], [-6.49, 3.35, 8.03], [-4.33, 8.19, 8.99], [-6.5, 4.98, 10.35], [-4.33, 6.59, 11.38], [-2.17, 8.08, 12.57], [-8.67, 4.78, 13.62], [-6.5, 3.3, 14.82], [-4.33, 8.41, 16.02], [-6.5, 5.11, 17.07], [-4.33, 6.6, 18.27], [-2.17, 8.08, 19.47], [-8.67, 4.78, 20.52], [-2.19, 9.85, 21.67], [-4.39, 8.16, 22.5], [-6.7, 4.76, 24.08], [-4.49, 6.44, 24.71], [-2.61, 8.1, 25.78], [0.01, 4.56, 6.71], [2.17, 3.35, 8.03], [0.0, 1.6, 8.99], [2.17, 4.98, 10.35], [-8.66, 13.19, 11.38], [-10.83, 8.08, 12.57], [0.0, 4.78, 13.62], [-10.83, 9.89, 14.82], [0.0, 1.81, 16.02], [2.17, 5.11, 17.07], [0.0, 0.0, 18.27], [-10.83, 8.08, 19.47], [0.0, 4.78, 20.52], [-10.83, 9.89, 21.79], [-0.04, 1.66, 22.71], [2.05, 5.11, 24.13], [-12.92, 6.6, 25.04], [-10.78, 8.29, 25.87], [-4.33, 4.56, 6.71], [-2.16, 3.35, 8.03], [0.0, 8.19, 8.99], [-2.16, 4.98, 10.35], [0.0, 6.59, 11.38], [-2.17, 1.49, 12.57], [-4.33, 4.78, 13.62], [-2.17, 3.3, 14.82], [0.0, 8.41, 16.02], [-2.17, 5.11, 17.07], [0.0, 6.6, 18.27], [-2.17, 1.49, 19.47], [-4.33, 4.78, 20.52], [-2.16, 3.3, 21.69], [0.01, 8.32, 22.78], [-2.11, 4.84, 24.16], [-0.16, 6.82, 25.2], [-2.08, 1.63, 26.21], [-0.03, 4.24, 44.79], [-0.44, 2.74, 44.56], [-3.24, 5.5, 44.14], [0.54, 5.64, 44.06], [-2.59, 1.27, 43.27], [-1.03, 7.77, 43.19], [-0.92, 6.06, 43.23], [-1.45, 3.76, 43.69], [1.83, 6.24, 43.32], [-2.16, 5.02, 43.26], [-1.35, 2.25, 43.43], [0.47, 5.51, 42.29], [-3.98, 1.83, 42.36], [-3.07, 4.83, 41.93], [-0.52, 2.46, 41.97], [-0.45, 6.9, 41.78], [1.27, 7.01, 41.81], [0.31, 4.04, 41.41], [-3.87, 3.28, 41.43], [-2.59, 5.71, 40.5], [-1.11, 3.37, 40.53], [-0.99, 1.6, 40.51], [2.58, 5.83, 40.5], [-2.55, 4.01, 40.52], [2.13, 7.18, 40.48], [-1.34, 6.66, 40.48], [-3.88, 3.28, 39.6], [0.32, 4.04, 39.59], [1.25, 7.02, 39.15], [-0.5, 6.88, 39.14], [-0.5, 2.49, 39.08], [-3.09, 4.82, 39.07], [-4.02, 1.84, 38.63], [0.45, 5.48, 38.62], [-2.6, 1.33, 37.72], [-1.09, 7.77, 37.72], [-0.99, 5.99, 37.71], [-1.73, 3.63, 37.71], [1.78, 6.2, 37.72], [-2.22, 4.97, 37.72], [-1.33, 2.27, 37.72], [0.45, 5.48, 36.81], [-4.01, 1.84, 36.8], [-3.09, 4.82, 36.36], [-0.5, 2.49, 36.35], [-0.5, 6.88, 36.29], [1.25, 7.02, 36.28], [0.32, 4.04, 35.84], [-3.88, 3.29, 35.83], [-2.6, 5.73, 34.92], [-1.09, 3.37, 34.92], [-0.99, 1.59, 34.92], [2.61, 5.83, 34.92], [-2.55, 4.0, 34.92], [2.11, 7.17, 34.92], [-1.33, 6.66, 34.92], [-3.88, 3.28, 34.02], [0.32, 4.04, 34.01], [1.25, 7.02, 33.57], [-0.5, 6.88, 33.56], [-0.5, 2.49, 33.5], [-3.09, 4.82, 33.48], [-4.02, 1.84, 33.05], [0.45, 5.48, 33.03], [-2.6, 1.3, 32.13], [-1.11, 7.77, 32.11], [-0.98, 6.0, 32.12], [-1.7, 3.62, 32.15], [1.77, 6.2, 32.11], [-2.18, 4.97, 32.17], [-1.35, 2.24, 32.15], [0.45, 5.49, 31.2], [-4.02, 1.83, 31.21], [-3.06, 4.83, 30.86], [-0.45, 2.48, 30.85], [-0.54, 6.89, 30.66], [1.25, 7.02, 30.66], [0.35, 4.02, 30.3], [-3.86, 3.31, 30.35], [-2.58, 5.68, 29.39], [-1.02, 3.37, 29.45], [-0.9, 1.64, 29.39], [2.83, 5.96, 28.84], [-2.48, 4.04, 29.34], [2.13, 7.21, 29.32], [-1.39, 6.69, 29.21], [-3.76, 3.5, 28.58], [1.27, 7.79, 28.19], [-0.42, 7.2, 28.09], [-4.43, 2.12, 27.92], [-4.37, 6.44, 44.79], [-4.77, 4.94, 44.56], [-7.57, 7.7, 44.14], [-3.8, 7.84, 44.06], [-6.93, 3.47, 43.27], [-5.36, 9.97, 43.19], [-5.26, 8.26, 43.23], [-5.78, 5.96, 43.69], [-2.51, 8.44, 43.32], [-6.5, 7.22, 43.26], [-5.68, 4.44, 43.43], [-3.86, 7.71, 42.29], [-8.31, 4.03, 42.36], [-7.41, 7.03, 41.93], [-4.86, 4.66, 41.97], [-4.79, 9.09, 41.78], [-3.06, 9.21, 41.81], [-4.02, 6.23, 41.41], [-8.21, 5.48, 41.43], [-6.92, 7.91, 40.5], [-5.44, 5.56, 40.53], [-5.32, 3.8, 40.51], [-1.75, 8.03, 40.5], [-6.88, 6.21, 40.52], [-2.2, 9.38, 40.48], [-5.67, 8.86, 40.48], [-8.22, 5.48, 39.6], [-4.01, 6.24, 39.59], [-3.09, 9.22, 39.15], [-4.83, 9.08, 39.14], [-4.83, 4.69, 39.08], [-7.42, 7.02, 39.07], [-8.35, 4.04, 38.63], [-3.88, 7.68, 38.62], [-6.93, 3.53, 37.72], [-5.43, 9.97, 37.72], [-5.32, 8.19, 37.71], [-6.06, 5.83, 37.71], [-2.55, 8.4, 37.72], [-6.55, 7.17, 37.72], [-5.66, 4.46, 37.72], [-3.88, 7.68, 36.81], [-8.35, 4.04, 36.8], [-7.42, 7.02, 36.36], [-4.83, 4.68, 36.35], [-4.83, 9.08, 36.29], [-3.09, 9.22, 36.28], [-4.02, 6.24, 35.84], [-8.21, 5.48, 35.83], [-6.93, 7.92, 34.92], [-5.43, 5.57, 34.92], [-5.32, 3.79, 34.92], [-1.73, 8.03, 34.92], [-6.88, 6.2, 34.92], [-2.22, 9.37, 34.92], [-5.66, 8.86, 34.92], [-8.22, 5.48, 34.02], [-4.01, 6.24, 34.01], [-3.09, 9.22, 33.57], [-4.83, 9.08, 33.56], [-4.83, 4.69, 33.5], [-7.42, 7.02, 33.48], [-8.35, 4.04, 33.05], [-3.88, 7.68, 33.03], [-6.93, 3.51, 32.14], [-5.44, 9.96, 32.12], [-5.31, 8.2, 32.13], [-6.02, 5.81, 32.15], [-2.56, 8.4, 32.12], [-6.51, 7.16, 32.17], [-5.67, 4.44, 32.15], [-3.88, 7.69, 31.21], [-8.35, 4.03, 31.24], [-7.39, 7.02, 30.86], [-4.77, 4.69, 30.85], [-4.86, 9.09, 30.67], [-3.08, 9.22, 30.69], [-3.98, 6.23, 30.31], [-8.19, 5.51, 30.38], [-6.92, 7.87, 29.38], [-5.33, 5.59, 29.44], [-5.24, 3.88, 29.39], [-1.52, 8.18, 28.85], [-6.81, 6.23, 29.35], [-2.2, 9.45, 29.34], [-5.7, 8.87, 29.21], [-8.08, 5.58, 28.62], [-3.23, 10.03, 28.43], [-4.81, 9.36, 28.05], [-8.76, 4.26, 27.78], [-8.7, 8.63, 44.79], [-9.1, 7.14, 44.56], [1.1, 3.3, 44.14], [-8.13, 10.04, 44.06], [-11.26, 5.67, 43.27], [3.31, 5.57, 43.19], [-9.59, 10.45, 43.23], [-10.12, 8.16, 43.69], [-6.84, 10.64, 43.32], [2.17, 2.82, 43.26], [-10.02, 6.64, 43.43], [-8.2, 9.91, 42.29], [-12.64, 6.23, 42.36], [1.26, 2.63, 41.93], [-9.19, 6.86, 41.97], [-9.12, 11.29, 41.78], [-7.4, 11.41, 41.81], [-8.35, 8.43, 41.41], [0.46, 1.08, 41.43], [1.74, 3.51, 40.5], [-9.78, 7.76, 40.53], [-9.65, 6.0, 40.51], [-6.08, 10.22, 40.5], [-11.22, 8.41, 40.52], [-6.53, 11.58, 40.48], [2.99, 4.46, 40.48], [0.45, 1.09, 39.6], [-8.35, 8.44, 39.59], [-7.42, 11.42, 39.15], [-9.16, 11.28, 39.14], [-9.16, 6.88, 39.08], [1.25, 2.62, 39.07], [-12.68, 6.24, 38.63], [-8.21, 9.88, 38.62], [-11.26, 5.73, 37.72], [3.24, 5.57, 37.72], [-9.65, 10.39, 37.71], [-10.39, 8.03, 37.71], [-6.88, 10.6, 37.72], [2.11, 2.77, 37.72], [-9.99, 6.66, 37.72], [-8.22, 9.88, 36.81], [-12.68, 6.24, 36.8], [1.25, 2.63, 36.36], [-9.16, 6.88, 36.35], [-9.16, 11.28, 36.29], [-7.42, 11.42, 36.28], [-8.35, 8.44, 35.84], [0.45, 1.09, 35.83], [1.74, 3.53, 34.92], [-9.76, 7.77, 34.92], [-9.65, 5.99, 34.92], [-6.06, 10.23, 34.92], [-11.22, 8.4, 34.92], [-6.55, 11.57, 34.92], [3.01, 4.46, 34.92], [0.45, 1.09, 34.02], [-8.35, 8.44, 34.01], [-7.42, 11.42, 33.57], [-9.16, 11.28, 33.56], [-9.16, 6.88, 33.5], [1.25, 2.62, 33.48], [-12.68, 6.24, 33.05], [-8.21, 9.88, 33.03], [-11.27, 5.7, 32.14], [3.22, 5.56, 32.11], [-9.65, 10.39, 32.13], [-10.36, 8.01, 32.15], [-6.89, 10.59, 32.13], [2.15, 2.76, 32.17], [-10.01, 6.64, 32.15], [-8.21, 9.88, 31.21], [-12.69, 6.22, 31.24], [1.27, 2.61, 30.87], [-9.1, 6.89, 30.86], [-9.19, 11.27, 30.67], [-7.41, 11.41, 30.7], [-8.3, 8.42, 30.31], [0.46, 1.1, 30.38], [1.72, 3.45, 29.39], [-9.68, 7.78, 29.46], [-9.55, 6.07, 29.4], [-5.82, 10.4, 28.82], [-11.15, 8.42, 29.38], [-6.5, 11.64, 29.36], [2.95, 4.44, 29.2], [0.59, 1.19, 28.63], [-7.53, 12.21, 28.48], [-9.1, 11.53, 28.11], [-0.07, -0.18, 27.83]], "largest_force_eV_per_A": 0.071}, "notes_on_the_results": {"warnings": ["Alone, the slab of B₄C has states deep in its gap, as a face that isn't fully reconstructed does. Its bare levels, the dipole and the work may therefore be far from a real surface's, and so may the line-up where the crystals hardly bond.", "The comparison with measurements ranked the pairs of endings by their works of separation less the learned potential's costs of cutting their faces, and wasn't repeated with this ranking."], "why_null": "Values of other_endings that aren't known to be sound are left out."}, "run_times": ["structure search with the learned potential PET-MAD and D3 (342 atoms): 1,341 s on 16 vCPUs (AMD EPYC).", "r²SCAN+rVV10 potentials and edges of a bulk crystal in our DFT code, 2 runs (6 to 15 atoms): 4 to 5 s each on 16 vCPUs (AMD EPYC).", "HSE06 band edges of a bulk crystal in our DFT code, 2 runs (6 to 15 atoms): 6 to 7 s each on 16 vCPUs (AMD EPYC).", "r²SCAN+rVV10 relaxation of a slab in our DFT code, 6 runs (72 to 342 atoms): 49 to 3,690 s each on 16 vCPUs (AMD EPYC, Intel Xeon).", "r²SCAN+rVV10 single point of a slab in our DFT code, 5 runs (72 to 342 atoms): 92 to 496 s each on 16 vCPUs (AMD EPYC, Intel Xeon).", "r²SCAN+rVV10 single points of two or three slabs that differ in their far faces, for the ranking, in our DFT code (90 atoms): 81 s on 16 vCPUs (Intel Xeon).", "HSE06 band edges of CaBr₂, at listed points and over the zone, in our DFT code (6 atoms): 12 s on 16 vCPUs (AMD EPYC).", "HSE06 band edges of B₄C, at listed points and over the zone, in our DFT code (15 atoms): 14 s on 16 vCPUs (AMD EPYC)."]}